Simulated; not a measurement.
{"reaction": "SiCl(CH3)3 + CF3 → SiCl(CH2)(CH3)2 + CHF3", "what": "Abstraction in the gas: CF3 takes H from C.", "about": "One reaction of two uncharged molecules in the gas. The first is a precursor for atomic layer or chemical vapour deposition, a fragment of one or the product of its earlier exchanges, and the other a co-reactant, etchant, by-product or radical that it may meet. Such reactions run where doses overlap, and are only analogues of those on a surface. The reaction was listed by rule, so the same pair may react faster in another way, and its molecules may never have been made. Each is taken as a monomer, though some, such as BH3 and many of Al's, dimerise. Formulas show which atoms are joined, and no multiple bonds.", "method": {"program": "PySCF 2.15.1, in Gaussian basis sets with density fitting. Elements beyond Kr have scalar-relativistic core potentials, and lighter ones no relativity.", "search": "The learned potential OrbMol-v2 searched each molecule's shapes, conformers and spins. It sought the path from random guesses with the bonds half made, and by drawing the free molecules together, and followed each saddle down on both sides. Isomers of one complex are taken to interconvert freely.", "structures": "The lowest few forms of each molecule and the lowest path's saddles were relaxed in ωB97X-D3(BJ), in def2-TZVP with def2-SVP on C and H. So were that path's intermediates, and the reactants' complex and the deepest one where the potential binds them by over 34 kJ/mol, in one whole spin. That functional also gave the harmonic vibrations (by finite differences), the dipoles, the Mayer bond orders and the Hirshfeld charges, whose free atoms are spherical, spin-restricted Hartree–Fock ones.", "energies": "Single points on those structures in def2-TZVPD, with no counterpoise correction. ωB97M-V is the main method, and each molecule has the spin that is lowest in it. Open shells are unrestricted, and so is a singlet saddle, pair's complex or molecule with a partly filled d shell, where ωB97X-D3(BJ) finds that lower. Those states were tested for stability only in that functional, from which the others start. The d⁰ molecules of Cr, Ru and Os were tested too, unless a doubt says otherwise, but are taken as open shells only where all four functionals prefer that by 8 kJ/mol or more, since exact exchange favours it. Other singlet molecules are restricted and untested. r²SCAN has no exact exchange, and usually puts barriers too low. Spin–orbit coupling is left out, but for the levels of free O, OH and halogen atoms, which are from separate first-order PBE0 runs in our DFT code.", "CCSD(T)": "On restricted Hartree–Fock orbitals with a frozen core, in def2-TZVPP, plus MP2's change on going to def2-QZVPP. It isn't extrapolated to a complete basis. Transition metals' outer s and p shells, and the d shells of Ga to Br and In to I, are correlated in these valence bases with no counterpoise correction, which overbinds their saddles and complexes (by up to 26 kJ/mol, or 39%, in a few tests in MP2).", "thermal_terms": "Ideal gases at 1 bar, of rigid rotors with unscaled harmonic vibrations, each in one conformer. The entropy of modes under about 100 cm⁻¹ is damped by Grimme's formula. All the methods share these terms.", "rates": "Transition-state theory from the free reactants over each saddle, with Eckart's tunnelling. That is in series with their meeting, as hard spheres 5 Å across, and with the products' parting, by detailed balance with such a meeting (or for a single product, with its falling apart at kT/h). They're forward rates, in the limit of high pressure, with any complex in a steady state. An error of 10 kJ/mol changes one eightfold at 300 °C. The shared entropies' error can be tenfold too, and isn't in the spread."}, "known_errors": ["Against measurements on small molecules, ωB97M-V missed three of our five marks. Its reaction enthalpies are off by 7 kJ/mol on average (8%) in 27 cases with no transition metal, which passed, and by 20 (24%) in 14 with one, which missed. Its 16 rates of abstraction are off threefold on average, which passed. Its 12 other rates are off twentyfold, and their changes between like cases by 106%, which missed. The worst are its only two of transition metals: Ti(NMe2)4 with NH3 is ten million times too slow, for no known reason, and Fe(CO)4 with H2, which changes spin, 20,000 times too fast. Its 20 activation energies are off by 7 kJ/mol (42%), which missed. In that order CCSD(T), which lacks that Ti case, is off by 6%, 16%, elevenfold, eightfold and 21%. Four more cases have no calculated rate. Nearly all the rates are of silanes and germanes, and none is of Mo, W, Ru, Rh or Ir, nor of an exchange between centres, a silylation, an addition to an oxo or a transfer of O.", "In 47 random cases with a rate, most of them small, a separate search from other random starts gave one over ten times higher in 1 (2%), by 300,000 times, and over ten times lower in 2.", "DFT refines only the potential's lowest saddle for a stage, unless that fails. "], "molecules": {"SiCl(CH3)3": {"spin": "singlet", "reacting_bonds": ["C–H 1.10 Å, order 0.93"], "charges_e": ["C -0.24"], "dipole_D": 2.32, "symmetry_number": 3}, "CF3": {"spin": "doublet", "dipole_D": 0.29, "symmetry_number": 3}, "SiCl(CH2)(CH3)2": {"spin": "doublet", "dipole_D": 2.28, "symmetry_number": 1}, "CHF3": {"spin": "singlet", "reacting_bonds": ["C–H 1.10 Å, order 0.99"], "charges_e": ["C +0.21"], "dipole_D": 1.66, "symmetry_number": 3}}, "reaction_enthalpy_at_298_K_kJ_mol": {"ωB97M-V": -18.8, "PW6B95-D3(BJ)": -12.0, "PBE0-D3(BJ)": -11.7, "r²SCAN-D4": -12.8, "CCSD(T)": -22.3, "range": "10.6 kJ/mol, 68% of their mean size", "signs": "agree"}, "of_which_zero_point_kJ_mol": -1.2, "reaction_entropy_at_298_K_J_mol_K": 12.9, "ωB97M-V_reaction_free_energy_at_1_bar_kJ_mol": {"100 °C": -23.5, "200 °C": -24.6, "300 °C": -25.7, "400 °C": -26.8}, "paths": [{"whole_spin": "doublet", "tries": 184, "path": "The lowest found. A lower one may exist.", "stages": [{"saddle_between": "the reactants' complex and the products' complex, by descents on the potential, whose saddle is like this one", "imaginary_mode_cm-1": "1825i", "enthalpy_over_the_free_reactants_at_298_K_kJ_mol": {"ωB97M-V": 35.3, "PW6B95-D3(BJ)": 33.6, "PBE0-D3(BJ)": 27.5, "r²SCAN-D4": 22.5, "range": "12.8 kJ/mol, 43% of their mean size", "signs": "agree"}, "of_which_zero_point_kJ_mol": -11.1, "entropy_at_298_K_J_mol_K": -143.7, "parting": ["C–H 1.31 Å, order 0.58"], "forming": ["C–H 1.39 Å, order 0.46"], "charge_on_the_first_reactants_atoms_e": 0.04, "spin_on_them": 0.51, "structure_Å": "C 0.00 0.00 0.00; H 0.21 1.08 -0.06; H 0.18 -0.44 -0.99; H 0.71 -0.45 0.71; Si -1.74 -0.30 0.56; C -2.10 0.48 2.21; H -1.44 0.05 2.99; H -1.93 1.56 2.17; H -3.15 0.30 2.51; C -2.12 -2.12 0.61; H -3.13 -2.40 0.94; H -1.37 -2.60 1.58; H -1.81 -2.71 -0.26; Cl -3.02 0.55 -0.84; F 0.42 -2.28 2.84; C -0.61 -3.11 2.62; F -1.36 -3.18 3.72; F -0.15 -4.32 2.32"}]}], "rates": {"°C": [100, 200, 300, 400], "log10_rate_constant_cm3_per_molecule_and_s": {"ωB97M-V": [-18.0, -17.3, -16.8, -16.3], "PW6B95-D3(BJ)": [-17.8, -17.1, -16.6, -16.2], "PBE0-D3(BJ)": [-17.0, -16.5, -16.1, -15.7], "r²SCAN-D4": [-16.4, -15.9, -15.6, -15.3], "range": [1.6, 1.4, 1.2, 1.0]}, "ωB97M-V_log10_chance_per_collision": [-8.6, -7.9, -7.4, -7.0], "ωB97M-V_limited_at_300_°C_by": "a saddle", "ωB97M-V_tunnelling_factor_at_the_highest_saddle": [9.8, 4.0, 2.6, 2.0]}, "run_times": ["search over shapes, conformers and spins, with the learned potential OrbMol-v2, 4 runs (4 to 14 atoms): 11 to 29 s each on 4 vCPUs (AMD EPYC, Intel Xeon).", "ωB97X-D3(BJ) relaxations and vibrations, and single points in four functionals, in PySCF, 2 runs (13 to 14 atoms): 277 to 279 s each on 8 vCPUs (AMD EPYC, Intel Xeon).", "ωB97X-D3(BJ) relaxations and vibrations, and single points in four functionals, in PySCF, 2 runs (4 to 5 atoms): 54 to 77 s each on 4 vCPUs (AMD EPYC).", "search for a reaction's path, with the learned potential OrbMol-v2, 2 runs (18 atoms): 335 to 411 s each on 16 vCPUs (AMD EPYC).", "ωB97X-D3(BJ) saddle search and vibrations, and single points in four functionals, in PySCF (18 atoms): 1,201 s on 8 vCPUs (AMD EPYC).", "CCSD(T) in a triple-zeta basis, and MP2 in that and a quadruple-zeta one, in PySCF, 2 runs (13 to 14 atoms): 504 to 2,726 s each on 16 vCPUs (AMD EPYC).", "CCSD(T) in a triple-zeta basis, and MP2 in that and a quadruple-zeta one, in PySCF, 2 runs (4 to 5 atoms): 69 to 154 s each on 4 vCPUs (AMD EPYC)."]}